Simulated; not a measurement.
{"formula": "La2Ni2GaAl", "space_group": "Pm", "property": "plasma frequency and Fermi velocity", "method": {"name": "r²SCAN", "program": "The DFT code and BoltzTraP2 26.3.1", "known_error": "In our tests on 28 metals, its plasma frequencies missed the measured ones by 13% in the median and were mostly too high, most of all in the magnets Fe and FeSn, at 1.7 and 2.6 times the measured."}, "notes": ["BoltzTraP2 interpolated the bands from 1198 irreducible k-points. The sums over the Fermi surface are at 300 K, without spin–orbit coupling. The plasma frequency is Drude's, unscreened. All electrons are taken to have one mean free path λ, which isn't calculated. Correlations that make electrons heavier are left out."], "values": {"plasma_frequency_eV": 2.77, "rms_fermi_velocity_1e5_m_per_s": 2.71, "resistivity_times_mean_free_path_1e-16_ohm_m2": 19.6, "lowest_plasma_frequency_eV": 2.32, "highest_plasma_frequency_eV": 3.43, "resistivity_times_mean_free_path_along_best_axis_1e-16_ohm_m2": 12.7, "resistivity_times_mean_free_path_along_worst_axis_1e-16_ohm_m2": 27.7}, "structure": {"cell": {"a": 7.082, "b": 4.1, "c": 12.306, "beta": 89.92}, "sites": [["La", "1a", 0, 0, 0], ["La", "1a", 0.0051, 0, 0.4203], ["La", "1a", 0.1425, 0, 0.7072], ["La", "1a", 0.4987, 0, 0.9164], ["La", "1a", 0.5114, 0, 0.4994], ["La", "1a", 0.6446, 0, 0.2068], ["Ni", "1a", 0.2234, 0, 0.2102], ["Ni", "1a", 0.7223, 0, 0.7101], ["Ni", "1b", 0.2045, 0.5, 0.8795], ["Ni", "1b", 0.2222, 0.5, 0.5378], ["Ni", "1b", 0.704, 0.5, 0.0356], ["Ni", "1b", 0.7137, 0.5, 0.3725], ["Ga", "1b", 0.4961, 0.5, 0.7067], ["Ga", "1b", 0.8341, 0.5, 0.5969], ["Ga", "1b", 0.998, 0.5, 0.2119], ["Al", "1b", 0.3261, 0.5, 0.0983], ["Al", "1b", 0.3322, 0.5, 0.3213], ["Al", "1b", 0.8269, 0.5, 0.8186]], "relaxed_in": "r²SCAN", "starting_structure": "a guess, made by putting other elements into another crystal's structure, and relaxing or resizing it with learned potentials"}, "ground_state": {"method": "r²SCAN", "program": "dft", "energy_above_hull_meV_per_atom": 47, "magnetic_order": "none"}, "notes_on_the_results": {"notes": ["The plasma frequency is 3.43 eV along b, 2.41 at 8° from c and 2.32 at 8° from the normal to the bc plane, with a root mean square of 2.77. On their own k-mesh, these sums have 0.79 states per eV and atom at the Fermi level.", "The resistivity times λ is 12.7 × 10⁻¹⁶ Ω m² along b, 26.1 at 7° from c and 27.7 at 7° from the normal to the bc plane, with a harmonic mean of 19.6."]}, "run_times": {"this_property": ["r²SCAN single point with band energies, 8 runs (18 atoms, 120 k-points): from 32 s (bands at 64 k-points) to 2.2 min (bands at 432 k-points) on 16 vCPUs, summing to 13 min.", "BoltzTraP2, band interpolation and Boltzmann transport, 4 runs (18 atoms): from 3 s (11 bands, 64 irreducible k-points) to 9 s (13 bands, 1,198 irreducible k-points) on 4 vCPUs (AMD EPYC), summing to 18 s.", "Together these used 3.4 vCPU-hours."]}}